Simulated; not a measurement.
{"formula": "Cr3Ir2N", "space_group": "P4_132", "property": "magnetic ground state among collinear orders", "method": {"name": "r²SCAN", "program": "dft", "known_error": "On metals of V to Ni other than oxides and halides in our tests, it told rightly whether a magnet has a net moment or is an antiferromagnet in 82 of 96, made strong magnets' net moments 14% too large on average, and gave moments to 13 of 22 that have no magnetic order. Its competing phases and elements may have used any of our builds. Put on one zero, their energies agreed within 0.13 meV per atom in nine of ten, but about one magnetic run in fifty ended in another state."}, "notes": ["The moments are spins alone, and a site's is that within a sphere whose radius is about 0.4 of its atom's shortest bond.", "The values with spin–orbit coupling rest on a further run, with no atom moved and the spins started along c. All the others leave it out.", "Plain r²SCAN's moments in the antiferromagnetic metals that we tested were about right where the measured ones are large, but 1 to 2 μB too high where those are about 2 μB or less. Plain r²SCAN also gives moments, small or large, to many metals that have no magnetic order."], "caution": "Some of these results are doubtful; see the notes after them.", "values": {"magnetic_order": "antiferromagnetic", "kind_of_order_is_decided_in_this_method": true, "net_moment_μB_per_formula_unit": 0.0, "site_moments_μB": {"Cr": [2.48, -2.48, 2.41, -2.41, 2.36, -2.36], "Ir": [0.07, -0.07, 0.02, -0.02], "N": [0.06, -0.06]}, "with_spin_orbit": {"sizes_of_spin_moments_μB": {"Cr": {"from": 2.34, "to": 2.47}}}, "without_it_on_the_same_k_points": {"sizes_of_spin_moments_μB": {"Cr": {"from": 2.35, "to": 2.48}}}, "list_of_orders": [{"order": "the ground state's order (spins opposed in 2/3 of the Cr–Cr pairs at 2.63 Å, 2/3 at 2.88 Å, 1/3 at 3.41 Å and 1/3 at 4.06 Å)", "energy_meV_per_magnetic_atom": -350}, {"order": "spins opposed in 2/3 of the Cr–Cr pairs at 2.63 Å, 2/3 at 2.88 Å, 1/3 at 3.41 Å and 2/3 at 4.06 Å", "energy_meV_per_magnetic_atom": -349}, {"order": "spins opposed in 2/3 of the Cr–Cr pairs at 2.63 Å, 2/3 at 2.88 Å, 1/3 at 3.41 Å and half at 4.06 Å", "energy_meV_per_magnetic_atom": -341}, {"order": "spins opposed in 2/3 of the Cr–Cr pairs at 2.63 Å, 2/3 at 2.88 Å, none at 3.41 Å and 2/3 at 4.06 Å", "energy_meV_per_magnetic_atom": -316}, {"order": "spins opposed in 2/3 of the Cr–Cr pairs at 2.63 Å, 1/3 at 2.88 Å, 2/3 at 3.41 Å and all at 4.06 Å", "energy_meV_per_magnetic_atom": -284}, {"order": "parallel spins", "energy_meV_per_magnetic_atom": 0}]}, "structure": {"cell": {"a": 6.684}, "sites": [["Cr", "12d", 0.125, 0.2144, 0.4644], ["Ir", "8c", 0.0711, 0.0711, 0.0711], ["N", "4a", 0.375, 0.375, 0.375]], "relaxed_in": "r²SCAN", "starting_structure": "a guess, made by putting other elements into a known structure and scaling its cell"}, "ground_state": {"method": "r²SCAN", "program": "dft", "energy_above_hull_meV_per_atom": 173}, "notes_on_the_results": {"notes": ["By their coarse meshes of k-points, the list's energies can be several meV off.", "Spins are opposed in 2/3 of the Cr–Cr pairs at 2.63 Å and in 2/3 at 2.88 Å. The pairs that N bridges at over 140° are Cr–N–Cr at 4.06 Å (157°), 1/3 opposed.", "This is the lowest state found from 53 collinear starts. The list's distances and energies, per Cr, are from rougher runs with fewer k-points, on one structure close to the final one. With the two compared states relaxed and with the full k-points, this state lies 353 meV per Cr below parallel spins. The list leaves out further states, from −314 up.", "By our own fit to the orders' energies, the couplings compete. So a non-collinear order, which this search leaves out, is likely to be lower.", "In its magnetic order, a distortion shifts atoms by up to 0.06 Å, which is averaged out in the structure that is given. Before that averaging, 1/3 of Cr has 2 N at 2.10 Å and 2/3 has 2 N at 2.05 and 2.08 Å."]}}